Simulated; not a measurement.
{"material": "amorphous Sb₁₃As₁₁Si₆S₅₃.₉Se₁₆.₁", "family": "chalcogenide glasses", "design": {"Ge": 0, "As": 11, "Sb": 13, "Si": 6, "Ga": 0, "chalcogens": {"S": 77, "Se": 23}}, "nominal_atomic_percent": {"Sb": 13, "As": 11, "Si": 6, "S": 53.9, "Se": 16.1}, "method": "One small cell of this glass. Two learned potentials were used, both NEPs fitted to r²SCAN-D3. The second is the first, fitted further with 1,739 structures of Sb with S, Se or Te. The second quenched this cell from the melt, at the density of its own larger glasses. The first's quench, which is also among the runs, only gave the glass's own record its density. r²SCAN-D3 in the DFT code relaxed the atoms without spin, with the volume held, and HSE06 was run on the result. A gap lies between a cell's highest filled and lowest empty levels at Γ. The gap without tail states leaves about four orbitals per hundred atoms out of each band. The formation energy is from the elements' crystals, with no correction. The quench is many orders of magnitude faster than any real melt's, and the glass has no hydrogen or pores, so a deposited film may be denser or lighter. This composition may crystallise or unmix when it is really melted. The potentials' structures are approximate, which can leave the gaps a little too narrow, and the second's haven't been compared with measurements. No glass with Sb and without Ge was compared with measurements.", "check_against_measurements": "None of these values has been checked against measurements.", "atoms_in_the_cell": {"As": 8, "S": 43, "Sb": 10, "Se": 13, "Si": 5}, "shows_crystalline_order": false, "formation_energy_ev_per_atom": -0.17, "r2scan_gap_ev": null, "r2scan_gap_without_tail_states_ev": 1.972, "hse06_gap_ev": null, "hse06_gap_without_tail_states_ev": 2.584, "relaxation": {"converged": true, "largest_force_left_ev_per_angstrom": 0.04}, "structure_from_the_learned_potential": {"cubic_cell_side_angstrom": 13.027, "positions_angstrom": {"As": [[3.075, 1.274, 11.217], [10.218, 8.774, 6.282], [7.771, 5.858, 5.552], [9.672, 1.743, 12.647], [8.334, 11.29, 0.133], [3.017, 3.939, 12.562], [7.79, 1.404, 9.139], [12.252, 2.703, 10.296]], "S": [[5.576, 0.973, 9.048], [10.069, 10.817, 11.82], [0.466, 5.233, 5.382], [11.047, 5.02, 12.392], [8.248, 12.326, 7.163], [8.076, 2.59, 7.241], [6.628, 10.25, 11.967], [10.796, 4.443, 10.452], [7.53, 3.247, 10.51], [1.674, 8.71, 0.939], [2.925, 3.13, 4.616], [10.592, 0.418, 1.236], [10.637, 6.668, 7.121], [10.918, 0.981, 10.895], [1.557, 10.559, 5.444], [12.992, 3.415, 2.465], [0.215, 10.255, 11.079], [4.492, 6.461, 11.815], [0.825, 0.281, 3.882], [5.331, 4.781, 8.267], [2.747, 7.248, 8.922], [1.357, 0.36, 10.029], [0.42, 2.073, 7.091], [9.314, 4.005, 2.075], [12.004, 10.328, 3.0], [5.191, 3.112, 12.732], [11.816, 2.853, 8.012], [8.668, 8.145, 0.848], [2.937, 3.391, 10.366], [3.274, 11.413, 12.233], [2.244, 5.633, 2.274], [4.206, 12.688, 3.724], [5.267, 7.499, 0.4], [10.058, 5.32, 5.694], [6.671, 4.108, 4.631], [8.008, 8.857, 6.592], [11.935, 6.797, 2.224], [4.165, 10.867, 2.749], [7.979, 7.013, 3.703], [0.155, 5.21, 12.457], [1.986, 1.92, 0.063], [7.419, 6.927, 10.914], [2.951, 0.333, 6.824]], "Sb": [[2.269, 11.091, 9.994], [7.719, 10.39, 8.525], [7.772, 4.718, 8.496], [1.075, 10.988, 0.261], [2.039, 3.962, 6.763], [6.982, 4.859, 2.303], [10.601, 8.441, 12.333], [0.61, 8.414, 3.098], [5.093, 7.214, 8.091], [5.524, 12.869, 6.858]], "Se": [[3.59, 7.152, 5.941], [11.103, 12.179, 5.739], [5.463, 2.614, 1.824], [11.981, 11.856, 7.882], [9.17, 0.646, 2.892], [5.549, 9.675, 3.987], [9.741, 2.747, 3.793], [9.356, 7.71, 10.154], [4.522, 7.567, 3.831], [7.704, 0.392, 12.222], [11.077, 9.692, 8.382], [2.711, 7.582, 11.121], [5.141, 10.529, 7.935]], "Si": [[7.055, 8.253, 12.513], [1.427, 4.308, 3.738], [0.253, 5.315, 1.543], [12.897, 11.513, 4.506], [2.472, 12.466, 4.998]]}}, "structure_relaxed_by_dft": {"cubic_cell_side_angstrom": 13.027, "positions_angstrom": {"As": [[2.968, 1.007, 11.199], [10.652, 8.749, 6.096], [7.401, 6.298, 5.632], [9.66, 1.835, 12.603], [8.514, 11.202, 0.252], [2.788, 3.479, 12.88], [7.587, 1.245, 9.482], [12.187, 2.642, 10.065]], "S": [[5.376, 0.922, 8.982], [10.333, 10.874, 11.992], [0.249, 5.32, 5.508], [11.141, 4.841, 12.312], [8.308, 12.389, 7.503], [8.21, 2.503, 7.662], [6.813, 10.291, 12.012], [11.015, 4.602, 10.3], [7.197, 3.145, 10.829], [1.719, 8.879, 0.968], [2.819, 3.387, 4.588], [11.068, 0.733, 1.111], [10.429, 6.8, 7.292], [10.668, 1.038, 10.731], [1.637, 10.748, 5.214], [12.931, 3.629, 2.414], [0.441, 9.703, 10.729], [4.577, 6.137, 12.214], [0.961, 0.448, 3.614], [5.384, 4.728, 7.906], [2.768, 6.654, 9.286], [1.36, 0.17, 9.862], [0.306, 1.94, 6.942], [9.597, 3.866, 2.486], [12.05, 10.536, 2.802], [4.987, 2.616, 0.182], [11.68, 2.742, 7.839], [8.742, 8.062, 0.856], [2.894, 3.276, 10.649], [3.335, 11.102, 11.919], [2.009, 6.03, 2.405], [4.38, 12.631, 3.647], [5.33, 7.417, 0.622], [9.516, 5.457, 6.062], [6.729, 4.228, 4.891], [8.494, 9.234, 5.654], [11.719, 6.998, 2.338], [4.303, 10.957, 2.452], [7.909, 7.073, 3.577], [0.116, 5.568, 12.477], [1.715, 1.495, 0.04], [7.283, 6.912, 10.984], [3.131, 0.594, 6.571]], "Sb": [[2.324, 10.913, 9.664], [7.625, 10.144, 7.908], [7.691, 4.53, 8.881], [1.022, 10.907, 12.825], [1.829, 3.891, 6.798], [7.276, 4.847, 2.642], [10.612, 8.432, 12.344], [0.532, 8.563, 3.083], [4.948, 7.106, 8.171], [5.784, 0.074, 6.722]], "Se": [[3.294, 7.594, 6.207], [11.262, 12.3, 5.749], [5.225, 3.078, 2.244], [12.172, 11.678, 7.815], [9.82, 0.357, 2.839], [5.615, 9.477, 3.429], [9.812, 2.428, 4.062], [9.199, 7.748, 10.232], [4.346, 7.595, 4.124], [7.741, 0.372, 12.613], [10.859, 9.756, 8.291], [2.918, 7.44, 11.315], [5.176, 10.603, 7.127]], "Si": [[7.043, 8.272, 12.609], [1.252, 4.544, 3.819], [0.084, 5.584, 1.585], [12.985, 11.727, 4.298], [2.557, 12.668, 4.816]]}}, "notes_on_the_results": {"why_null": "Values of r2scan_gap_ev and hse06_gap_ev that aren't known to be sound are left out."}, "run_times": ["the first learned potential's quench at 0.5 K/ps in LAMMPS, 4 melts to a run, 4 runs (399 to 401 atoms): 5,853 to 6,442 s each on 4 vCPUs (AMD EPYC).", "the second learned potential's quench at 0.5 K/ps in LAMMPS, 16 melts to a run: 7,952 s on 16 vCPUs (AMD EPYC).", "the second learned potential's quench of small cells in LAMMPS, 6 cells to a run: 111 s on 8 vCPUs (AMD EPYC).", "r²SCAN-D3 relaxation of the atoms in the DFT code, 6 cells to a run: 456 s on 16 vCPUs (Intel Xeon).", "HSE06 single point, 6 cells to a run: 186 s on 16 vCPUs (Intel Xeon).", "r²SCAN-D3 single point, 6 cells to a run: 146 s on 16 vCPUs (Intel Xeon)."]}